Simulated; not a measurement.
{"material": "Fddd TiGe₂(010) on P6₃/mmc Li₃As(0001)", "family": "metals on semiconductors and insulators", "design": {"substrate": "Li3As", "film": "TiGe2", "fit": 1}, "method": "One abrupt interface between two stoichiometric slabs in vacuum, at 0 K, with the film strained to the substrate. Each crystal was relaxed beforehand in r²SCAN+rVV10 in VASP. The learned potential PET-MAD ranked its faces and endings, and with D3 chose the arrangement, and but for a ferromagnet set the film's thinning and inner displacements and each slab's far face, which DFT holds as they are. r²SCAN+rVV10 in our DFT code (PAW, 480 eV, dipole correction) relaxed up to 6 Å on each side of the interface, and the same atoms of each slab alone, for up to three pairs of endings. The values are those of the pair with the highest work of separation less what its two cuts cost in the potential. Band edges are those of the unstrained bulk crystals in HSE06, plus any spin–orbit shift from r²SCAN in VASP, lined up by the atoms' potentials in each slab's middle, and followed to the interface along any field there.", "check_against_measurements": {"summary": "The barriers were compared with published measurements on 249 pairs, whatever face was measured and with a pair's two barriers related by its measured gap, and were 0.45 eV off for electrons and 0.53 for holes (root mean square), with the largest misses on wide gaps. Their differences between two substrates under one metal beat predicting none, though for electrons only narrowly without the gaps of over 5 eV, but those between two metals on one substrate didn't: they were 0.44 eV off against 0.38, though 70% of those measured at 0.2 eV or more had the right sign. The works were compared with those of 62 pairs, mostly from liquid drops on ceramics or glass and then raised by 28% (the median by which the solid metals' calculated surface energies exceed their liquids' measured surface tensions), and were 0.76 J/m² too high on average, most of all on nitrides, SiC and diamond, and their differences were worse than predicting none (1.04 against 0.54 J/m²). The dipole is unchecked. Where two metals' barriers were calculated to differ by 0.65 eV or more, the measured difference was typically a third of that, so a ranking of metals is the calculation's, and may not hold in real contacts. The 25 electron barriers that were calculated at 0.6 eV or less, with 1.5 eV or more for holes, were 0.5 eV too low on average. About a fifth of the library was added after this comparison: most of its magnets, ordered alloys and semimetals, every crystal of over 24 atoms, and those with Pr, Nd or a noble gas. Eleven electron barriers with those metals, seven of them Cr's, were then 0.77 eV off, or 0.43 without Cr on BN, which was 2.2 eV too low. Three more were stopped unfinished.", "properties": {"electron barrier": {"bar": "missed, with an error in a change of substrate of 0.63 eV, against a bar of 0.40 and 1.31 for predicting no change", "least_change_taken_as_resolved": "0.65 eV"}, "hole barrier": {"bar": "missed, with an error in a change of substrate of 0.80 eV, against a bar of 0.40 and 1.71 for predicting no change", "least_change_taken_as_resolved": "0.8 eV"}}, "failed": {"a barrier's change between two metals on one substrate": "an error of 0.44 eV, against a bar of 0.40 and 0.38 for predicting no change", "work of separation": "an error in a change of 1.04 J/m², against a bar of 0.45 and 0.54 for predicting no change"}}, "known_limit": "Against measurements of liquid metals on crystals with a gap, this method's works of separation did worse than predicting no change. They are those of ideal, clean faces, and can be many times the measured ones, above all on diamond, SiC and nitrides.", "warnings": ["Nothing tests whether the two crystals would react, or whether this interface could be grown. Other faces, endings or oxygen contents can give very different values."], "substrate": {"formula": "Li3As", "space_group": "P6_3/mmc", "lattice_lengths_A": [4.345, 4.345, 7.748], "face": "(0001)", "cells_in_the_ending": 1, "outer_planes_before_relaxing": "Li, LiAs at 1.3 Å, Li at 2.6 Å", "hse06_gap_eV": 1.08, "spin_orbit_coupling_included": true, "bare_ionisation_energy_eV": 3.24, "bare_electron_affinity_eV": 2.16}, "film": {"formula": "TiGe2", "space_group": "Fddd", "lattice_lengths_A": [5.016, 8.589, 8.74], "face": "(010)", "cells_in_the_ending": 1, "outer_planes_before_relaxing": "Ge, Ti at 0.7 Å, Ge at 1.4 Å, Ge at 2.1 Å", "bare_work_function_eV": 4.64}, "fit": "3 cells of TiGe₂(010) on 4 of Li₃As(0001), with [301] along [11-20], in 65.4 Å² and 150 atoms; the film is strained by +0.0% and −0.6% in the plane and +0.4% along its normal", "values": {"electron_barrier_eV": 0.47, "hole_barrier_eV": 0.61, "work_of_separation_J_per_m2": 0.7, "shortest_distance_across_A": 2.54, "interface_dipole_eV": 2.01}, "standard_errors": {}, "definitions": {"electron_barrier_eV": "The substrate's conduction edge less the Fermi level.", "hole_barrier_eV": "The Fermi level less the substrate's valence edge.", "work_of_separation_J_per_m2": "The energy to part the interface into two relaxed slabs, with the film still strained.", "shortest_distance_across_A": "The shortest distance between an atom of the substrate and one of the film.", "interface_dipole_eV": "How far joining raises the film's levels against the substrate's, from where a common vacuum level puts them."}, "search": ["the learned potential PET-MAD, with D3's dispersion, relaxed 32 placings, and has a work of separation of 0.93 J/m² for this one", "Li₃As ends, before relaxing and in one cell of its face, in Li, LiAs at 1.3 Å, Li at 2.6 Å", "TiGe₂ ends, before relaxing and in one cell of its face, in Ge, Ti at 0.7 Å, Ge at 1.4 Å, Ge at 2.1 Å"], "other_endings": [], "bonding": "shortest distance across 2.54 Å (Ge–Li, the film's atom first); contacts within 1.17 times their covalent radii and 0.7 Å of both atoms' shortest: Ge–Li 10.7 per nm² at 2.54–2.89 Å, Ge–As 1.5 per nm² at 2.55 Å, Ti–As 1.5 per nm² at 2.71 Å, Ti–Li 7.6 per nm² at 2.90–3.23 Å", "structure": {"cell_A": [[8.69, 0.0, 0.0], [-4.345, 7.526, 0.0], [0.0, 0.0, 50.4]], "symbols": "Li Li As Li Li Li As Li Li Li As Li Li Li As Li Li Li As Li Li Li As Li Li Li As Li Li Li As Li Li Li As Li Li Li As Li Li Li As Li Li Li As Li Li Li As Li Li Li As Li Li Li As Li Li Li As Li Li Li As Li Li Li As Li Li Li As Li Li Li As Li Li Li As Li Li Li As Li Li Li As Li Li Li As Li Ge Ti Ge Ge Ti Ge Ge Ti Ge Ge Ti Ge Ge Ti Ge Ge Ti Ge Ge Ti Ge Ge Ti Ge Ge Ti Ge Ge Ti Ge Ge Ti Ge Ge Ti Ge Ge Ti Ge Ge Ti Ge Ge Ti Ge Ge Ti Ge Ge Ti Ge Ge Ti Ge", "substrate_atoms": 96, "positions_from_the_learned_potential_A": [[2.17, 1.25, 7.52], [4.34, 7.52, 8.78], [0.0, 2.51, 8.66], [2.17, 1.25, 10.01], [-0.0, 2.51, 11.27], [0.0, 0.0, 12.55], [2.17, 1.25, 12.55], [-0.0, 2.51, 13.83], [2.17, 1.25, 15.14], [0.0, 0.0, 16.42], [-0.0, 2.51, 16.42], [2.17, 1.25, 17.71], [-0.0, 2.51, 19.01], [0.0, 0.0, 20.3], [2.17, 1.25, 20.3], [-0.0, 2.51, 21.58], [2.17, 1.25, 22.89], [0.0, 0.0, 24.17], [-0.0, 2.51, 24.17], [2.18, 1.22, 25.38], [0.16, 2.6, 26.74], [0.0, 0.04, 27.82], [2.2, 1.27, 27.9], [0.28, 2.31, 29.46], [0.0, 5.02, 7.52], [6.52, 3.76, 8.78], [-2.17, 6.27, 8.66], [-0.0, 5.01, 10.01], [-2.18, 6.27, 11.27], [6.52, 3.76, 12.55], [-0.0, 5.02, 12.55], [-2.17, 6.27, 13.83], [-0.0, 5.02, 15.14], [6.52, 3.76, 16.42], [-2.17, 6.27, 16.42], [-0.0, 5.02, 17.71], [-2.17, 6.27, 19.01], [6.52, 3.76, 20.3], [-0.0, 5.02, 20.3], [-2.17, 6.27, 21.58], [-0.0, 5.02, 22.89], [6.52, 3.76, 24.17], [-2.17, 6.27, 24.17], [0.01, 5.03, 25.32], [-2.15, 6.2, 26.68], [6.48, 3.7, 28.62], [-0.11, 4.93, 27.8], [-2.44, 6.37, 29.12], [6.52, 1.25, 7.52], [-0.0, 7.52, 8.78], [4.35, 2.51, 8.66], [6.51, 1.25, 10.01], [4.34, 2.51, 11.27], [4.34, -0.0, 12.55], [6.52, 1.25, 12.55], [4.34, 2.51, 13.83], [6.52, 1.25, 15.14], [4.34, -0.0, 16.42], [4.34, 2.51, 16.42], [6.52, 1.25, 17.71], [4.34, 2.51, 19.01], [4.34, -0.0, 20.3], [6.52, 1.25, 20.3], [4.34, 2.51, 21.58], [6.52, 1.25, 22.89], [4.34, -0.0, 24.17], [4.34, 2.51, 24.17], [6.5, 1.27, 25.52], [4.16, 2.63, 26.72], [-0.0, 7.39, 28.46], [6.54, 1.16, 28.69], [4.15, 2.38, 29.31], [4.35, 5.02, 7.52], [2.17, 3.76, 8.78], [2.17, 6.27, 8.66], [4.34, 5.01, 10.01], [2.17, 6.27, 11.27], [2.17, 3.76, 12.55], [4.34, 5.02, 12.55], [2.17, 6.27, 13.83], [4.34, 5.02, 15.14], [2.17, 3.76, 16.42], [2.17, 6.27, 16.42], [4.34, 5.02, 17.71], [2.17, 6.27, 19.01], [2.17, 3.76, 20.3], [4.34, 5.02, 20.3], [2.17, 6.27, 21.58], [4.34, 5.02, 22.89], [2.17, 3.76, 24.17], [2.17, 6.27, 24.17], [4.34, 5.04, 25.38], [2.11, 6.1, 26.82], [2.14, 3.84, 28.25], [4.34, 5.0, 27.89], [2.91, 6.29, 29.58], [2.64, 3.77, 42.88], [0.47, 0.03, 42.16], [4.81, 5.05, 41.67], [2.64, 6.31, 41.05], [2.64, 3.8, 40.11], [0.46, 0.04, 39.43], [4.81, 5.05, 38.78], [2.64, 6.31, 38.06], [2.64, 3.8, 37.33], [0.47, 0.03, 36.59], [4.8, 5.05, 35.87], [2.63, 6.36, 35.17], [2.64, 3.84, 34.49], [0.47, 0.02, 33.83], [0.68, 2.47, 33.13], [2.6, 6.33, 32.24], [2.55, 3.86, 31.73], [-3.76, 7.52, 31.12], [-1.71, 6.28, 42.88], [4.82, 2.54, 42.16], [4.81, 0.03, 41.67], [2.64, 1.29, 41.05], [-1.71, 6.31, 40.11], [4.81, 2.55, 39.43], [4.81, 0.04, 38.78], [2.64, 1.29, 38.06], [-1.71, 6.3, 37.33], [4.81, 2.54, 36.59], [4.8, 0.03, 35.88], [2.64, 1.3, 35.2], [-1.68, 6.31, 34.53], [4.75, 2.49, 33.85], [4.79, 5.08, 33.08], [2.76, 1.32, 31.97], [-1.68, 6.21, 31.89], [5.26, 3.4, 31.38], [6.98, 1.27, 42.88], [0.47, 5.05, 42.16], [0.46, 2.54, 41.67], [-1.71, 3.8, 41.05], [6.98, 1.29, 40.11], [0.46, 5.06, 39.43], [0.47, 2.55, 38.78], [-1.71, 3.8, 38.06], [6.98, 1.29, 37.33], [0.47, 5.05, 36.59], [0.46, 2.55, 35.9], [-1.72, 3.78, 35.16], [7.0, 1.34, 34.28], [0.48, 5.07, 33.75], [4.8, 0.05, 32.97], [-0.82, 3.74, 31.62], [6.98, 1.27, 31.38], [0.5, 5.36, 30.29]], "relaxed_positions_A": [[2.17, 1.25, 7.52], [4.34, 7.52, 8.78], [0.0, 2.51, 8.66], [2.17, 1.25, 10.01], [-0.0, 2.51, 11.27], [0.0, 0.0, 12.55], [2.17, 1.25, 12.55], [0.0, 2.51, 13.83], [2.17, 1.25, 15.14], [0.0, 0.0, 16.42], [0.0, 2.51, 16.42], [2.17, 1.25, 17.71], [0.0, 2.51, 19.01], [0.0, 0.0, 20.3], [2.17, 1.25, 20.3], [0.0, 2.51, 21.58], [2.17, 1.25, 22.89], [0.0, 0.0, 24.17], [0.0, 2.51, 24.17], [2.18, 1.21, 25.4], [0.2, 2.62, 26.78], [-0.02, 0.05, 27.85], [2.19, 1.28, 27.94], [0.3, 2.27, 29.57], [0.0, 5.02, 7.52], [6.52, 3.76, 8.78], [-2.17, 6.27, 8.66], [-0.0, 5.01, 10.01], [-2.18, 6.27, 11.27], [6.52, 3.76, 12.55], [0.0, 5.02, 12.55], [-2.17, 6.27, 13.83], [0.0, 5.02, 15.14], [6.52, 3.76, 16.42], [-2.17, 6.27, 16.42], [0.0, 5.02, 17.71], [-2.17, 6.27, 19.01], [6.52, 3.76, 20.3], [0.0, 5.02, 20.3], [-2.17, 6.27, 21.58], [0.0, 5.02, 22.89], [6.52, 3.76, 24.17], [-2.17, 6.27, 24.17], [0.0, 5.03, 25.33], [-2.16, 6.21, 26.72], [6.47, 3.72, 28.64], [-0.12, 4.95, 27.82], [-2.47, 6.42, 29.18], [6.52, 1.25, 7.52], [-0.0, 7.52, 8.78], [4.35, 2.51, 8.66], [6.51, 1.25, 10.01], [4.34, 2.51, 11.27], [4.34, 0.0, 12.55], [6.52, 1.25, 12.55], [4.34, 2.51, 13.83], [6.52, 1.25, 15.14], [4.34, 0.0, 16.42], [4.34, 2.51, 16.42], [6.52, 1.25, 17.71], [4.34, 2.51, 19.01], [4.34, 0.0, 20.3], [6.52, 1.25, 20.3], [4.34, 2.51, 21.58], [6.52, 1.25, 22.89], [4.34, 0.0, 24.17], [4.34, 2.51, 24.17], [6.49, 1.28, 25.52], [4.12, 2.66, 26.75], [-0.0, 7.4, 28.51], [6.56, 1.17, 28.79], [4.13, 2.37, 29.35], [4.35, 5.02, 7.52], [2.17, 3.76, 8.78], [2.17, 6.27, 8.66], [4.34, 5.01, 10.01], [2.17, 6.27, 11.27], [2.17, 3.76, 12.55], [4.34, 5.02, 12.55], [2.17, 6.27, 13.83], [4.34, 5.02, 15.14], [2.17, 3.76, 16.42], [2.17, 6.27, 16.42], [4.34, 5.02, 17.71], [2.17, 6.27, 19.01], [2.17, 3.76, 20.3], [4.34, 5.02, 20.3], [2.17, 6.27, 21.58], [4.34, 5.02, 22.89], [2.17, 3.76, 24.17], [2.17, 6.27, 24.17], [4.34, 5.05, 25.4], [2.13, 6.09, 26.85], [2.11, 3.85, 28.34], [4.33, 5.02, 27.92], [2.91, 6.29, 29.66], [2.66, 3.76, 43.01], [0.5, 0.02, 42.29], [4.83, 5.04, 41.8], [2.66, 6.3, 41.18], [2.66, 3.79, 40.23], [0.49, 0.03, 39.56], [4.83, 5.04, 38.91], [2.66, 6.3, 38.19], [2.66, 3.79, 37.46], [0.49, 0.02, 36.72], [4.83, 5.03, 35.92], [2.65, 6.33, 35.26], [2.67, 3.81, 34.56], [0.49, -0.01, 33.94], [0.7, 2.44, 33.15], [2.64, 6.3, 32.36], [2.56, 3.86, 31.75], [-3.72, 7.55, 31.25], [-1.68, 6.27, 43.01], [4.84, 2.53, 42.29], [4.83, 0.02, 41.8], [2.66, 1.28, 41.18], [-1.68, 6.3, 40.23], [4.83, 2.54, 39.56], [4.83, 0.03, 38.91], [2.66, 1.28, 38.19], [-1.68, 6.29, 37.46], [4.83, 2.53, 36.72], [4.83, 0.03, 35.91], [2.65, 1.28, 35.29], [-1.67, 6.28, 34.61], [4.79, 2.47, 33.95], [4.82, 5.05, 33.12], [2.85, 1.35, 32.04], [-1.61, 6.23, 31.94], [5.22, 3.35, 31.43], [7.01, 1.26, 43.01], [0.5, 5.04, 42.29], [0.48, 2.53, 41.8], [-1.69, 3.79, 41.18], [7.01, 1.28, 40.23], [0.49, 5.04, 39.56], [0.49, 2.54, 38.91], [-1.68, 3.79, 38.19], [7.01, 1.28, 37.46], [0.49, 5.04, 36.72], [0.49, 2.54, 35.94], [-1.68, 3.77, 35.26], [7.03, 1.34, 34.43], [0.49, 5.05, 33.87], [4.83, 0.03, 33.04], [-0.88, 3.75, 31.8], [6.96, 1.27, 31.47], [0.43, 5.26, 30.29]], "largest_force_eV_per_A": 0.054}, "run_times": ["structure search with the learned potential PET-MAD and D3 (150 atoms): 164 s on 16 vCPUs (AMD EPYC).", "r²SCAN+rVV10 potentials and edges of a bulk crystal in our DFT code (8 atoms): 4 s on 16 vCPUs (AMD EPYC).", "HSE06 band edges of a bulk crystal in our DFT code (8 atoms): 6 s on 16 vCPUs (AMD EPYC).", "r²SCAN+rVV10 relaxation of a slab in our DFT code, 3 runs (54 to 150 atoms): 17 to 205 s each on 16 vCPUs (AMD EPYC).", "r²SCAN+rVV10 single point of a slab in our DFT code, 3 runs (54 to 150 atoms): 24 to 195 s each on 16 vCPUs (AMD EPYC)."]}